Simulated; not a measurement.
{"material": "P4₂/mnm GeO₂(100) on Pmn2₁ Te₂SO₇(010)", "family": "junctions of semiconductors and insulators", "design": {"substrate": "Te2SO7", "film": "GeO2", "fit": 1}, "method": "One abrupt interface between two stoichiometric slabs in vacuum, at 0 K, with the film strained to the substrate. Indices are on the axes of each space group's standard setting. Each crystal was relaxed beforehand in r²SCAN+rVV10 in VASP. The learned potential PET-MAD ranked its faces and endings, and with D3 chose the arrangement, and but for magnetic metals and some other magnets set the film's thinning and inner displacements and each slab's far face, which DFT holds as they are. r²SCAN+rVV10 in our DFT code (PAW, 480 eV, dipole correction) relaxed up to 6 Å on each side of the interface, and the same atoms of each slab alone, for up to three pairs of endings. The values are those of the pair with the highest work of separation less the cost of its two cuts, which is the potential's less what the bare slabs gain in DFT. Band edges are those of the unstrained bulk crystals in HSE06, plus any spin–orbit shift from r²SCAN in VASP, lined up by the atoms' potentials in each slab's middle, and followed to the interface along any field there.", "check_against_measurements": {"summary": "The valence offsets were compared with published measurements on 103 pairs, whatever face was measured, and the conduction offsets on 40, many of them derived from measured gaps. They were 0.91 and 0.93 eV off (root mean square). Half of the valence offsets were within 0.38 eV, but 19 missed by over 1 eV, and the worst by 3.9 eV. Sorted afterwards, those with a face that is said to be made neutral by a partly filled plane, or with a warning of a field, did no better than predicting no change, and those with a gap of over 6 eV were about 1.2 eV off. The work and the dipole are unchecked. About a fifth of the library was added after this comparison: most of its magnets, ordered alloys and semimetals, every crystal of over 24 atoms, and those with Pr, Nd or a noble gas.", "properties": {"valence offset": {"bar": "missed, with a mean error in a change of 0.92 eV, against a bar of 0.35 and 1.76 for predicting no change", "least_change_taken_as_resolved": "0.95 eV"}, "conduction offset": {"bar": "missed, with a mean error in a change of 0.70 eV, against a bar of 0.35 and 1.42 for predicting no change", "least_change_taken_as_resolved": "0.95 eV"}}}, "warnings": ["Nothing tests how far the two crystals would react in time, or whether this interface could be grown. Other faces, endings or oxygen contents can give very different values."], "substrate": {"formula": "Te2SO7", "space_group": "Pmn2_1", "lattice_lengths_A": [8.824, 6.931, 4.598], "face": "(010)", "cells_in_the_ending": 1, "outer_planes_before_relaxing": "O, SO₂ at 1.5 Å, O at 2.4 Å", "on_the_relaxed_bare_face": "each element's outermost atom lies at a depth of 0.0 Å for O, 1.3 Å for S and 3.3 Å for Te", "hse06_gap_eV": 4.83, "r2scan_rvv10_gap_without_spin_orbit_coupling_eV": 4.11, "spin_orbit_coupling_included": true, "bare_ionisation_energy_eV": 9.13, "bare_electron_affinity_eV": 4.31}, "film": {"formula": "GeO2", "space_group": "P4_2/mnm", "lattice_lengths_A": [4.4, 4.4, 2.875], "face": "(100)", "cells_in_the_ending": 1, "outer_planes_before_relaxing": "O, Ge at 0.9 Å, O at 1.7 Å, O at 2.2 Å", "on_the_relaxed_bare_face": "each element's outermost atom lies at a depth of 0.0 Å for O and 1.0 Å for Ge", "note": "The lattice lengths are the unstrained crystal's, and the bare levels the strained film's.", "hse06_gap_eV": 3.75, "r2scan_rvv10_gap_without_spin_orbit_coupling_eV": 2.51, "spin_orbit_coupling_included": true, "bare_ionisation_energy_eV": 9.57, "bare_electron_affinity_eV": 5.82}, "fit": "3 cells of GeO₂(100) on 1 of Te₂SO₇(010), with [010] along [001], in 40.6 Å² and 132 atoms; the film is strained by +4.5% and +2.3% in the plane and −3.2% along its normal", "values": {"valence_offset_eV": 0.95, "conduction_offset_eV": -0.13, "work_of_separation_J_per_m2": 0.29, "shortest_distance_across_A": 2.12, "interface_dipole_eV": 1.39, "alignment": "between types I and II, as the two conduction edges are nearly level"}, "standard_errors": {}, "definitions": {"valence_offset_eV": "The film's valence edge less the substrate's.", "conduction_offset_eV": "The film's conduction edge less the substrate's.", "work_of_separation_J_per_m2": "The energy to part the interface into two relaxed slabs, with the film still strained.", "shortest_distance_across_A": "The shortest distance between an atom of the substrate and one of the film.", "interface_dipole_eV": "How far joining raises the film's levels against the substrate's, from where a common vacuum level puts them."}, "search": ["the learned potential PET-MAD, with D3's dispersion, relaxed 32 placings, and has a work of separation of 0.27 J/m² for this one", "Te₂SO₇ ends, before relaxing and in one cell of its face, in O, SO₂ at 1.5 Å, O at 2.4 Å", "GeO₂ ends, before relaxing and in one cell of its face, in O, Ge at 0.9 Å, O at 1.7 Å, O at 2.2 Å"], "other_endings": [], "bonding": "shortest distance across 2.12 Å (Ge–O, the film's atom first); contacts within 1.17 times their covalent radii and 0.7 Å of both atoms' shortest: Ge–O 2.5 per nm² at 2.12 Å", "structure": {"cell_A": [[4.598, 0.0, 0.0], [0.0, 8.824, 0.0], [0.0, 0.0, 53.76]], "symbols": "O S O O O Te Te O O O O O O Te Te O O O O S S O O O O Te Te O O O O O O Te Te O O O O S S O O O O Te Te O O O O O O Te Te O O O S O O Ge O O Ge O O Ge O O Ge O O Ge O O Ge O O Ge O O Ge O O Ge O O Ge O O Ge O O Ge O O Ge O O Ge O O Ge O O Ge O O Ge O O Ge O O Ge O O Ge O O Ge O O Ge O O Ge O O Ge O", "substrate_atoms": 60, "positions_from_the_learned_potential_A": [[0.32, 4.42, 6.62], [4.33, 4.42, 7.91], [3.46, 3.19, 8.13], [3.47, 5.64, 8.13], [0.73, 4.41, 9.04], [2.3, 2.67, 9.89], [2.3, 6.15, 9.9], [3.97, 1.97, 10.51], [3.97, 6.86, 10.52], [2.82, 4.41, 10.56], [0.51, 8.82, 11.85], [1.69, 2.4, 11.82], [1.68, 6.41, 11.82], [4.59, 1.78, 12.42], [4.59, 7.05, 12.43], [0.14, 4.41, 13.42], [3.02, 0.0, 13.55], [1.1, 1.22, 14.34], [1.1, 7.6, 14.34], [1.94, 0.0, 14.55], [4.24, 4.41, 14.79], [3.4, 3.19, 15.0], [3.4, 5.63, 15.0], [0.72, 4.41, 15.79], [2.43, 0.0, 15.92], [2.28, 2.64, 16.89], [2.28, 6.18, 16.89], [4.0, 2.09, 17.48], [4.0, 6.73, 17.48], [2.72, 4.41, 17.5], [0.42, 0.0, 18.76], [1.7, 2.32, 18.79], [1.7, 6.5, 18.79], [4.58, 1.77, 19.37], [4.58, 7.06, 19.37], [0.14, 4.41, 20.35], [3.02, 0.0, 20.48], [1.1, 1.22, 21.27], [1.1, 7.6, 21.27], [1.94, 0.0, 21.48], [4.24, 4.41, 21.72], [3.4, 3.19, 21.93], [3.4, 5.63, 21.93], [0.72, 4.41, 22.72], [2.44, 0.0, 22.85], [2.29, 2.61, 23.79], [2.29, 6.17, 23.85], [3.99, 2.01, 24.41], [3.98, 6.75, 24.49], [2.79, 4.39, 24.41], [0.42, 8.8, 25.71], [1.68, 2.38, 25.71], [1.67, 6.37, 25.78], [4.59, 1.75, 26.33], [0.0, 7.04, 26.41], [3.26, 0.03, 27.72], [1.22, 1.25, 28.02], [1.24, 7.61, 28.07], [1.97, 0.04, 28.44], [2.06, 0.08, 29.88], [1.85, 0.1, 47.14], [1.37, 1.57, 46.17], [0.29, 0.1, 45.36], [2.7, 1.57, 44.89], [3.59, 0.1, 44.04], [4.41, 1.58, 43.17], [2.11, 0.1, 42.79], [1.28, 1.57, 41.91], [0.44, 0.11, 41.04], [2.74, 1.58, 40.66], [3.58, 0.1, 39.79], [4.42, 1.57, 38.91], [2.12, 0.1, 38.53], [1.28, 1.57, 37.66], [0.44, 0.11, 36.79], [2.74, 1.58, 36.4], [3.58, 0.1, 35.53], [4.42, 1.58, 34.66], [2.11, 0.11, 34.28], [1.28, 1.56, 33.39], [0.39, 0.11, 32.53], [2.63, 1.6, 32.1], [3.61, 0.11, 31.2], [4.21, 1.63, 30.33], [1.85, 3.04, 47.14], [1.37, 4.51, 46.17], [0.29, 3.05, 45.36], [2.7, 4.52, 44.89], [3.59, 3.04, 44.04], [4.41, 4.52, 43.17], [2.11, 3.04, 42.79], [1.28, 4.51, 41.91], [0.44, 3.05, 41.04], [2.74, 4.52, 40.66], [3.58, 3.04, 39.79], [4.42, 4.51, 38.91], [2.12, 3.04, 38.53], [1.28, 4.51, 37.66], [0.44, 3.05, 36.79], [2.74, 4.52, 36.4], [3.58, 3.04, 35.53], [4.42, 4.52, 34.67], [2.12, 3.04, 34.29], [1.31, 4.52, 33.43], [0.42, 3.07, 32.56], [2.62, 4.52, 32.11], [3.69, 3.06, 31.31], [4.13, 4.53, 30.29], [1.85, 5.98, 47.14], [1.37, 7.45, 46.17], [0.29, 5.99, 45.36], [2.7, 7.46, 44.89], [3.59, 5.99, 44.04], [4.41, 7.46, 43.17], [2.11, 5.99, 42.79], [1.28, 7.46, 41.91], [0.44, 5.99, 41.04], [2.74, 7.46, 40.66], [3.58, 5.99, 39.79], [4.42, 7.45, 38.91], [2.12, 5.98, 38.53], [1.28, 7.46, 37.66], [0.44, 5.99, 36.79], [2.74, 7.46, 36.4], [3.58, 5.99, 35.53], [4.42, 7.46, 34.66], [2.12, 5.99, 34.29], [1.28, 7.47, 33.39], [0.42, 5.97, 32.57], [2.63, 7.44, 32.11], [3.69, 5.99, 31.31], [4.22, 7.41, 30.34]], "relaxed_positions_A": [[0.32, 4.42, 6.62], [4.33, 4.42, 7.91], [3.46, 3.19, 8.13], [3.47, 5.64, 8.13], [0.73, 4.41, 9.04], [2.3, 2.67, 9.89], [2.3, 6.15, 9.9], [3.97, 1.97, 10.51], [3.97, 6.86, 10.52], [2.82, 4.41, 10.56], [0.51, 8.82, 11.85], [1.69, 2.4, 11.82], [1.68, 6.41, 11.82], [4.59, 1.78, 12.42], [4.59, 7.05, 12.43], [0.14, 4.41, 13.42], [3.02, 0.0, 13.55], [1.1, 1.22, 14.34], [1.1, 7.6, 14.34], [1.94, 0.0, 14.55], [4.24, 4.41, 14.79], [3.4, 3.19, 15.0], [3.4, 5.63, 15.0], [0.72, 4.41, 15.79], [2.43, 0.0, 15.92], [2.28, 2.64, 16.89], [2.28, 6.18, 16.89], [4.0, 2.09, 17.48], [4.0, 6.73, 17.48], [2.72, 4.41, 17.5], [0.42, 0.0, 18.76], [1.7, 2.32, 18.79], [1.7, 6.5, 18.79], [4.58, 1.77, 19.37], [4.58, 7.06, 19.37], [0.14, 4.41, 20.35], [3.02, 0.0, 20.48], [1.1, 1.22, 21.27], [1.1, 7.6, 21.27], [1.94, 0.0, 21.48], [4.24, 4.41, 21.72], [3.4, 3.19, 21.93], [3.4, 5.63, 21.93], [0.72, 4.41, 22.72], [2.44, 0.0, 22.85], [2.28, 2.64, 23.83], [2.29, 6.19, 23.84], [3.97, 2.06, 24.45], [3.98, 6.77, 24.46], [2.75, 4.42, 24.43], [0.38, 8.83, 25.69], [1.66, 2.41, 25.73], [1.68, 6.44, 25.74], [4.58, 1.77, 26.37], [-0.0, 7.08, 26.38], [3.22, 0.02, 27.66], [1.2, 1.25, 28.03], [1.21, 7.61, 28.04], [1.96, 0.03, 28.43], [2.09, 0.04, 29.86], [1.91, 0.06, 47.16], [1.43, 1.53, 46.19], [0.35, 0.06, 45.38], [2.76, 1.53, 44.91], [3.64, 0.06, 44.06], [4.47, 1.53, 43.19], [2.17, 0.06, 42.81], [1.34, 1.53, 41.93], [0.5, 0.06, 41.06], [2.79, 1.53, 40.68], [3.64, 0.06, 39.81], [4.48, 1.53, 38.93], [2.18, 0.06, 38.55], [1.34, 1.53, 37.68], [0.5, 0.06, 36.81], [2.79, 1.53, 36.42], [3.64, 0.06, 35.55], [4.47, 1.53, 34.67], [2.17, 0.06, 34.3], [1.34, 1.52, 33.42], [0.46, 0.06, 32.55], [2.68, 1.54, 32.12], [3.68, 0.05, 31.26], [4.25, 1.57, 30.35], [1.91, 3.0, 47.16], [1.43, 4.47, 46.19], [0.35, 3.0, 45.38], [2.76, 4.47, 44.91], [3.64, 3.0, 44.06], [4.47, 4.47, 43.19], [2.17, 3.0, 42.81], [1.34, 4.47, 41.93], [0.5, 3.0, 41.06], [2.79, 4.47, 40.68], [3.64, 3.0, 39.81], [4.48, 4.47, 38.93], [2.18, 3.0, 38.55], [1.34, 4.47, 37.68], [0.5, 3.0, 36.81], [2.79, 4.47, 36.42], [3.64, 3.0, 35.55], [4.48, 4.47, 34.68], [2.18, 3.0, 34.31], [1.36, 4.47, 33.46], [0.48, 3.02, 32.58], [2.68, 4.47, 32.13], [3.74, 3.0, 31.34], [4.19, 4.47, 30.32], [1.91, 5.94, 47.16], [1.43, 7.41, 46.19], [0.35, 5.94, 45.38], [2.76, 7.41, 44.91], [3.64, 5.94, 44.06], [4.47, 7.41, 43.19], [2.17, 5.94, 42.81], [1.34, 7.41, 41.93], [0.5, 5.95, 41.06], [2.79, 7.42, 40.68], [3.64, 5.94, 39.81], [4.48, 7.41, 38.93], [2.18, 5.94, 38.55], [1.34, 7.41, 37.68], [0.5, 5.95, 36.81], [2.79, 7.42, 36.42], [3.64, 5.94, 35.55], [4.47, 7.41, 34.67], [2.18, 5.95, 34.31], [1.34, 7.42, 33.42], [0.48, 5.92, 32.58], [2.68, 7.39, 32.13], [3.74, 5.93, 31.34], [4.26, 7.36, 30.35]], "largest_force_eV_per_A": 0.079}, "run_times": ["structure search with the learned potential PET-MAD and D3 (132 atoms): 485 s on 16 vCPUs (AMD EPYC).", "r²SCAN+rVV10 potentials and edges of a bulk crystal in our DFT code, 2 runs (6 to 20 atoms): 4 to 8 s each on 16 vCPUs (AMD EPYC).", "HSE06 band edges of a bulk crystal in our DFT code, 2 runs (6 to 20 atoms): 5 to 12 s each on 16 vCPUs (AMD EPYC, Intel Xeon).", "r²SCAN+rVV10 relaxation of a slab in our DFT code, 3 runs (60 to 132 atoms): 45 to 2,847 s each on 16 vCPUs (AMD EPYC, Intel Xeon).", "r²SCAN+rVV10 single point of a slab in our DFT code, 3 runs (60 to 132 atoms): 64 to 533 s each on 16 vCPUs (AMD EPYC, Intel Xeon)."]}